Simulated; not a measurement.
{"series": "Adsorption of SiH2(NHtBu)2 on bixbyite Y₂O₃(111)", "what_changes": "how the surface is ended", "about": "These values are gathered from the members' own records, and the series may have further members that aren't given here. A pair of members is compared in the methods that have both. The methods disagree on it if two put it in opposite orders, each by more than any stated margin, and it's otherwise too close to tell if one is within that margin. Signs are counted likewise. A percentage is null where the mean size is within the margin. Agreement between methods doesn't show that they're right.", "quantities": [{"quantity": "adsorption energy, in eV", "methods_and_checks": ["Plane-wave PAW DFT, with one adsorbate in a periodic slab's cell. A learned potential proposed the poses, r²SCAN+rVV10 relaxed the best, and the other functionals took its lowest structure, which they relaxed again on metals and left as it was elsewhere, so another form may be lower in them. Each value is for the lowest structure found in which the adsorbate stays whole, counted from the clean slab and the free adsorbate, and is negative for binding. A member that reacted in every start, or in effect in its lowest structure, is missing. Reactions weren't searched for and no barrier was calculated, so a member with no remark on a lower product may be only metastable too. Members can also differ in their cell, as each one's coverage shows, and unlike surfaces in their slab's thickness and in how fully they're ended."], "members": [{"member": "bare bixbyite Y₂O₃(111)", "note": "0.5 per nm²; N bonded to the surface's Y at 2.49 Å; its class is unchecked against measurements", "r²SCAN+rVV10": -2.31, "rev-vdW-DF2": -1.94, "RPBE-D3": -2.05, "HSE06-D3": -2.66, "ωB97M-V": -2.44}, {"member": "fluorinated bixbyite Y₂O₃(111), with 3.1 bridging F per nm²", "note": "0.5 per nm²; N bonded to the surface's Y at 2.54 Å; its class is unchecked against measurements", "r²SCAN+rVV10": -2.13, "rev-vdW-DF2": -1.72, "RPBE-D3": -1.7, "HSE06-D3": -2.48, "ωB97M-V": -2.22}, {"member": "hydroxylated bixbyite Y₂O₃(111), with 3.1 bridging OH per nm²", "note": "0.5 per nm²; Si bonded to the surface's O at 1.70 Å; its class is unchecked against measurements", "r²SCAN+rVV10": -2.14, "rev-vdW-DF2": -1.7, "RPBE-D3": -1.72, "HSE06-D3": -2.5, "ωB97M-V": -2.21}], "agreement": {"margin": 0.05, "all methods": {"on_each_member's_sign": {"agree": 3, "disagree": 0}, "on_each_pair's_order": {"agree": 2, "disagree": 0, "too_close_to_tell": 1}}, "rev-vdW-DF2 against r²SCAN+rVV10": {"on_each_member's_sign": {"agree": 3, "disagree": 0}, "on_each_pair's_order": {"agree": 2, "disagree": 0, "too_close_to_tell": 1}, "mean_difference": 0.407, "mean_absolute_difference_as_percent_of_the_mean_size": 18.5, "mean_absolute_difference_in_changes_between_members_as_percent_of_their_mean_size": 38.9}, "RPBE-D3 against r²SCAN+rVV10": {"on_each_member's_sign": {"agree": 3, "disagree": 0}, "on_each_pair's_order": {"agree": 2, "disagree": 0, "too_close_to_tell": 1}, "mean_difference": 0.37, "mean_absolute_difference_as_percent_of_the_mean_size": 16.9, "mean_absolute_difference_in_changes_between_members_as_percent_of_their_mean_size": 94.4}, "HSE06-D3 against r²SCAN+rVV10": {"on_each_member's_sign": {"agree": 3, "disagree": 0}, "on_each_pair's_order": {"agree": 2, "disagree": 0, "too_close_to_tell": 1}, "mean_difference": -0.353, "mean_absolute_difference_as_percent_of_the_mean_size": 16.1, "mean_absolute_difference_in_changes_between_members_as_percent_of_their_mean_size": 5.6}, "ωB97M-V against r²SCAN+rVV10": {"on_each_member's_sign": {"agree": 3, "disagree": 0}, "on_each_pair's_order": {"agree": 2, "disagree": 0, "too_close_to_tell": 1}, "mean_difference": -0.0967, "mean_absolute_difference_as_percent_of_the_mean_size": 4.4, "mean_absolute_difference_in_changes_between_members_as_percent_of_their_mean_size": 33.3}}}]}